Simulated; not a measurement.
{"formula": "Y5NiGa2", "space_group": "Pbam", "property": "Bader charges", "method": {"name": "r²SCAN, with Bader's analysis of the density", "program": "our DFT code", "known_error": "In our tests on over 100 crystals, our DFT code's and VASP's mean charges of an element differed by 0.01 e in the median, and by about 0.3 e at most, in perchlorates, where our DFT code's match a calculation with all the electrons."}, "notes": ["Sites are numbered by element in the order of the structure's list, and are given only where an element's atoms differ by 0.05 e or more.", "A Bader charge is not an oxidation state: in a salt it's usually smaller, and in an alloy it also counts how the atoms share the space.", "Our own script averages the atoms' charges, and gives any maximum of the density on a bond between two like atoms of a non-metal or metalloid to those atoms.", "Electrons between the atoms, as in an electride, count as an atom's unless the density has a maximum there."], "values": {"mean_charges_e": {"Y": 1.39, "Ni": -2.47, "Ga": -2.23}, "charges_of_unlike_sites_e": {"Y1": 1.3, "Y2": 1.47, "Y3": 1.35}, "mean_basin_volumes_Å3": {"Y": 18.8, "Ni": 33.2, "Ga": 35.9}}, "structure": {"cell": {"a": 7.235, "b": 12.132, "c": 4.531}, "sites": [["Y", "2a", 0, 0, 0], ["Y", "4g", 0.1441, 0.29, 0], ["Y", "4h", 0.1815, 0.5803, 0.5], ["Ni", "2c", 0, 0.5, 0], ["Ga", "4h", 0.0795, 0.835, 0.5]], "relaxed_in": "r²SCAN", "starting_structure": "a guess, made by putting other elements into a known structure and scaling its cell"}, "ground_state": {"method": "r²SCAN", "program": "our DFT code", "energy_above_hull_meV_per_atom": 46, "magnetic_order": "none"}, "run_times": {"this_property": ["Our DFT code, r²SCAN single point with Bader charges (16 atoms, 210 k-points): 24 s on 16 vCPUs (Intel Xeon)."]}}